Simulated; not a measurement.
{"formula": "Mn2NiP", "space_group": "I-4", "property": "Bader charges", "method": {"name": "r²SCAN, with Bader's analysis of the density", "program": "our DFT code", "known_error": "In our tests on over 100 crystals, our DFT code's and VASP's mean charges of an element differed by 0.01 e in the median, and by about 0.3 e at most, in perchlorates, where our DFT code's match a calculation with all the electrons."}, "notes": ["Sites are numbered by element in the order of the structure's list, and are given only where an element's atoms differ by 0.05 e or more.", "A Bader charge is not an oxidation state: in a salt it's usually smaller, and in an alloy it also counts how the atoms share the space.", "Our own script averages the atoms' charges, and gives any maximum of the density on a bond between two like atoms of a non-metal or metalloid to those atoms.", "Electrons between the atoms, as in an electride, count as an atom's unless the density has a maximum there.", "The remaining notes are on the crystal's structure and ground state.", "r²SCAN can give a metal moments that are too large, or that the real one lacks, and can choose the wrong order.", "r²SCAN's large moments on Mn made several metals' volumes over 5% too large in our tests."], "values": {"mean_charges_e": {"Mn": 0.74, "Ni": -0.35, "P": -1.12}, "charges_of_unlike_sites_e": {"Mn1": 0.78, "Mn2": 0.7}, "mean_basin_volumes_Å3": {"Mn": 11.1, "Ni": 12.6, "P": 16.2}}, "structure": {"cell": {"a": 9.182, "c": 4.827}, "sites": [["Mn", "8g", 0.0617, 0.1375, 0.2378], ["Mn", "8g", 0.0786, 0.6243, -0.0047], ["Ni", "8g", 0.1335, 0.7026, 0.4854], ["P", "8g", 0.0894, 0.1981, 0.7448]], "relaxed_in": "r²SCAN", "starting_structure": "a guess, made by putting other elements into another crystal's structure, and relaxing or resizing it with learned potentials"}, "ground_state": {"method": "r²SCAN", "program": "our DFT code", "energy_above_hull_meV_per_atom": 59, "magnetic_order": "antiferromagnetic"}, "run_times": {"this_property": ["Our DFT code, r²SCAN single point with Bader charges (32 atoms, 216 k-points, spin-polarised): 3.0 min on 16 vCPUs (Intel Xeon)."]}}